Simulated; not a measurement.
{"series": "Interstitials at the I3 (T2) stacking fault on (0 0 0 1) in hexagonal-diamond Ge", "what_changes": "the guest", "about": "These values are gathered from the members' own records, and the series may have further members that aren't given here. A pair of members is compared in the methods that have both. The methods disagree on it if two put it in opposite orders, each by more than any stated margin, and it's otherwise too close to tell if one is within that margin. Signs are counted likewise. A percentage is null where the mean size is within the margin. Agreement between methods doesn't show that they're right.", "quantities": [{"quantity": "the segregation energy on the lowest site found in or beside the fault, in eV", "methods_and_checks": ["Each energy is against a site far from the fault, and is negative where the fault binds the guest. r²SCAN relaxed a member in VASP 6.6.1, with plane waves and PAW, and any other functional is a single point on that structure, scaled to its own volume but for HSE06, which had one k-point and adds r²SCAN's change from that to its mesh. No segregation energy has been checked against a measurement. Any checks and tests that are quoted were made in another program, our DFT code, on like cells. On 33 cases in semiconductors, the two programs' segregation energies differed on average by 0.005 eV (2%) in r²SCAN and 0.004 (2%) in HSE06, and at most by 0.04 of 1.5 eV."], "members": [{"member": "interstitial He, neutral", "r2SCAN": -0.006, "HSE06": -0.005, "PBEsol": -0.006}, {"member": "interstitial Li, at a charge of +1", "r2SCAN": 0.025, "HSE06": 0.024, "PBEsol": 0.028}, {"member": "interstitial Na, at a charge of +1", "r2SCAN": 0.016, "HSE06": 0.015, "PBEsol": 0.017}, {"member": "interstitial Cu, at a charge of +1", "r2SCAN": 0.057, "HSE06": 0.044, "PBEsol": 0.05}], "agreement": {"margin": 0.01, "all methods": {"on_each_member's_sign": {"agree": 3, "disagree": 0, "too_close_to_tell": 1}, "on_each_pair's_order": {"agree": 5, "disagree": 0, "too_close_to_tell": 1}}, "HSE06 against r2SCAN": {"on_each_member's_sign": {"agree": 3, "disagree": 0, "too_close_to_tell": 1}, "on_each_pair's_order": {"agree": 5, "disagree": 0, "too_close_to_tell": 1}, "mean_difference": -0.0035, "mean_absolute_difference_as_percent_of_the_mean_size": 15.4, "mean_absolute_difference_in_changes_between_members_as_percent_of_their_mean_size": 21.2}, "PBEsol against r2SCAN": {"on_each_member's_sign": {"agree": 3, "disagree": 0, "too_close_to_tell": 1}, "on_each_pair's_order": {"agree": 5, "disagree": 0, "too_close_to_tell": 1}, "mean_difference": -0.00075, "mean_absolute_difference_as_percent_of_the_mean_size": 10.6, "mean_absolute_difference_in_changes_between_members_as_percent_of_their_mean_size": 15.7}}}]}